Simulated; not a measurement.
{"series": "Local modes of Ge_In–N_O in bixbyite In₂O₃, by charge", "what_changes": "the charge", "about": "These values are gathered from the members' own records, and the series may have further members that aren't given here. A pair of members is compared in the methods that have both. The methods disagree on it if two put it in opposite orders, each by more than any stated margin, and it's otherwise too close to tell if one is within that margin. Signs are counted likewise. A percentage is null where the mean size is within the margin. Agreement between methods doesn't show that they're right.", "quantities": [{"quantity": "the harmonic wavenumber of the highest local vibrational mode of the defect's light atoms and their neighbours, in cm⁻¹", "methods_and_checks": ["Plane-wave PAW DFT in VASP, by finite displacements, in cells of 64 to 224 sites. Each method relaxes the defect itself, on one fixed lattice. A mode counts as local only outside the host's phonon bands, so a defect with none may still vibrate faster than one whose mode lies in a gap between them. Another method's value is for the mode that is highest in r²SCAN, though it may not be that method's own highest. It's r²SCAN's value times their ratio, which may be from a smaller cell or fewer k-points. A small v is a vacancy. For modes of heavier atoms, r²SCAN passed a check against 45 measured lines in semiconductors, with none in an oxide. It found no mode for one. Its harmonic values of the rest were 2.0% off on average and 9% at worst, and its changes between defects in one host were 8% off, with the right sign in 269 of the 270 that were over 3%. HSE06 was about 2% off, and PBEsol and RPBE 3 to 4% too low."], "members": [{"member": "0", "note": "In r²SCAN it lies 13% above the host's phonon bands. The light atom with the largest share is N (80%), which is nearest to Ge at 1.92 Å and In at 2.15 Å.", "r²SCAN": 707.0, "HSE06": 713.0, "PBEsol": 680.0, "RPBE": 702.0}, {"member": "+3", "note": "In r²SCAN it lies 73% above the host's phonon bands. The light atom with the largest share is N (52%), which is nearest to O at 1.36 Å and Ge at 1.87 Å.", "r²SCAN": 1084.0, "HSE06": 1175.0, "PBEsol": 1105.0, "RPBE": 1072.0}], "agreement": {"margin": 10.0, "all methods": {"on_each_member's_sign": {"agree": 2, "disagree": 0}, "on_each_pair's_order": {"agree": 1, "disagree": 0}}, "HSE06 against r²SCAN": {"on_each_member's_sign": {"agree": 2, "disagree": 0}, "on_each_pair's_order": {"agree": 1, "disagree": 0}, "mean_difference": 48.5, "mean_absolute_difference_as_percent_of_the_mean_size": 5.4, "mean_absolute_difference_in_changes_between_members_as_percent_of_their_mean_size": 22.5}, "PBEsol against r²SCAN": {"on_each_member's_sign": {"agree": 2, "disagree": 0}, "on_each_pair's_order": {"agree": 1, "disagree": 0}, "mean_difference": -3.0, "mean_absolute_difference_as_percent_of_the_mean_size": 2.7, "mean_absolute_difference_in_changes_between_members_as_percent_of_their_mean_size": 12.7}, "RPBE against r²SCAN": {"on_each_member's_sign": {"agree": 2, "disagree": 0}, "on_each_pair's_order": {"agree": 1, "disagree": 0}, "mean_difference": -8.5, "mean_absolute_difference_as_percent_of_the_mean_size": 0.9, "mean_absolute_difference_in_changes_between_members_as_percent_of_their_mean_size": 1.9}}}]}